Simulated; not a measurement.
{"subject": "Diffusion of N as an interstitial along the Σ3 (111)[1-10] symmetric tilt boundary of RhAl (CsCl type)", "series": ["Interstitials diffusing along the Σ3 (111)[1-10] symmetric tilt boundary of RhAl (CsCl type), in which the moving element changes", "Diffusion of N as an interstitial along grain boundaries of RhAl (CsCl type), in which the boundary changes"], "method": "Plane-wave PAW r²SCAN, at a cutoff of 510 eV, with no spin–orbit coupling, zero-point energy, tunnelling or entropy. The periodic cell has 112 sites and one defect, 8.4 Å from its images. Its size is fixed, as are the atoms at its second boundary, 12.4 Å away. The perfect crystal's cell has 128 sites, and meshes that are about as dense. A learned potential proposed the defect's forms and the hops between them, some of several atoms at once, within about 4.5 Å of the boundary. An optimiser of ours then relaxed on r²SCAN's forces the forms that might be lowest, and the forms and saddles of the lowest routes, aiming at 0.03 eV/Å, on 6 k-points and with a Gaussian smearing of 0.25 eV. Those runs had no spin. Hops in which atoms pass from site to site in a ring round the cell, or that take an antisite about half its width from the rest of the defect, were left out. Each relaxed hop was traced from end to end, in steps that move no atom by more than about 1 Å, so a short one may have no points but its ends and its top. No frequencies were calculated. Each energy is a single point on 39 k-points, with a search for lower electronic states, extrapolated from a smearing of 0.15 eV. There the program solves a few k-points and interpolates to the rest, and the search's trials take a coarser mesh. The other methods are such single points on r²SCAN's deciding structures, on 39 k-points, scaled to their own volume of RhAl: PBEsol (480 eV, lengths × 0.9977) and RPBE (480 eV, lengths × 1.0142). Lengths, charges and moments are r²SCAN's. A route is a chain of hops that carries N on without end, at least partly along the named direction, and its migration barrier is its highest point over that defect's lowest form. Each migration barrier counts from the lowest state in its own cell, so where the boundary binds the mover it can have a higher one than the crystal and still carry more.", "known_errors": "In random cases without a gap, a second search, twice as hard and on another potential, changed the easiest direction's value by 0.03 eV on average (2% of the mean value), and by over 0.1 eV in 4 of 32, and the other direction's by 0.02 eV on average (1% of the mean value), and by over 0.1 eV in 3 of 32. In tests, mostly of metals' grain boundaries, a new search in a cell of about twice the area changed the easiest direction's value by 0.15 eV on average (8% of the mean value), and by over 0.1 eV in 7 of 12, and the other direction's by 0.13 eV on average (6% of the mean value), and by over 0.1 eV in 3 of 11. One ordered boundary or interface at 0 K isn't a real one, which is more disordered and has many routes.", "lab_check": "Too few measurements could be compared to pass or fail our migration barriers in conducting compounds. The mean error of r²SCAN was 1.56 eV for 3 loosely measured activation energies of guests in films of TiN (205% of their size, with all of ours too high). Such measurements disagree widely, and a film may have open gaps between its grains.", "clean_boundary": {"method": "r²SCAN", "crystal": "CsCl type", "sigma": 3, "disorientation_deg": 60.0, "energy_J_m2": 1.667, "excess_volume_A": 0.4, "work_of_separation_J_m2": 3.26, "roomiest_hole_radius_A": 2.08, "roomiest_hole_radius_in_the_bulk_A": 1.67, "repeat_in_coincidence_cells": 1, "found_by": "A search of 989 trials on interatomic potentials, ranked by the learned PET-MAD, varied the grains' slide, the boundary's number of atoms and its repeat, at the crystal's composition. r²SCAN relaxed the lowest candidates, and this is the lowest of those that ended soundly, or the simplest that ties with it."}, "in_the_perfect_crystal": [{"defect": "N as an interstitial", "searched": {"PET-MAD": {"starts": 23, "forms": 2, "paths": 31}, "r²SCAN": {"forms": 2, "paths": 5, "further_tops_looked_at": 2}}, "forms": [{"form": "A", "N": {"neighbours_A": {"Al": [1.78, 1.78], "Rh": [2.2, 2.2, 2.2, 2.2]}, "next_atom_beyond_those_A": 3.31, "Voronoi_volume_A3": 8.6, "Bader_charge_e": -1.81}, "over_the_lowest_form_eV": {"r²SCAN": 0.0}}, {"form": "B", "N": {"neighbours_A": {"Rh": [1.96, 1.96], "Al": [1.99, 1.99, 1.99, 2.0]}, "next_atom_beyond_those_A": 3.32, "Voronoi_volume_A3": 7.8, "Bader_charge_e": -2.17}, "over_the_lowest_form_eV": {"r²SCAN": 0.16}}], "main_hops": [{"hop": 1, "between_forms": ["B", "A"], "atoms_that_move_A": [["N", 1.48]], "N_at_the_top": {"neighbours_A": {"Al": [1.86, 1.86, 2.33, 2.34], "Rh": [1.96, 1.96]}, "next_atom_beyond_those_A": 2.98, "Voronoi_volume_A3": 8.4, "Bader_charge_e": -1.95}, "top_over_its_two_ends_eV": {"r²SCAN": [0.07, 0.23]}, "top_over_the_lowest_form_eV": {"r²SCAN": 0.23}}], "lowest_route_in_any_direction": {"hops_in_a_repeat": 4, "repeat_A": 2.98, "highest_hop": 1, "migration_barrier_eV": {"r²SCAN": 0.23, "PBEsol": 0.12, "RPBE": 0.15}}}], "at_the_boundary": [{"defect": "N as an interstitial", "searched": {"PET-MAD": {"starts": 41, "forms": 6, "paths": 32}, "r²SCAN": {"forms": 2, "paths": 2}}, "forms": [{"form": "A", "N": {"height_A": 0.0, "neighbours_A": {"Al": [1.85, 1.85], "Rh": [2.22, 2.22, 2.28, 2.29]}, "next_atom_beyond_those_A": 3.46, "Voronoi_volume_A3": 9.8}, "over_the_lowest_form_eV": {"r²SCAN": 0.0}}, {"form": "B", "N": {"height_A": 1.23, "neighbours_A": {"Al": [1.83, 1.87], "Rh": [2.05, 2.27, 2.27]}, "next_atom_beyond_those_A": 2.74, "Voronoi_volume_A3": 10.4}, "over_the_lowest_form_eV": {"r²SCAN": 0.1}}], "main_hops": [{"hop": 1, "between_forms": ["B", "A"], "atoms_that_move_A": [["N", 1.81]], "N_at_the_top": {"height_A": 0.51, "neighbours_A": {"Al": [1.8, 1.94], "Rh": [2.01, 2.11]}, "next_atom_beyond_those_A": 2.53, "Voronoi_volume_A3": 10.7}, "top_over_its_two_ends_eV": {"r²SCAN": [0.41, 0.51]}, "top_over_the_lowest_form_eV": {"r²SCAN": 0.51}}, {"hop": 2, "between_forms": ["B", "B"], "atoms_that_move_A": [["N", 1.73]], "N_at_the_top": {"height_A": 1.31, "neighbours_A": {"Al": [1.83, 1.96, 1.96], "Rh": [2.02, 2.04]}, "next_atom_beyond_those_A": 3.05, "Voronoi_volume_A3": 9.7}, "top_over_its_two_ends_eV": {"r²SCAN": [0.44, 0.44]}, "top_over_the_lowest_form_eV": {"r²SCAN": 0.54}}], "lowest_route_along_[1-10]": {"hops_in_a_repeat": 3, "repeat_A": {"[1-10]": 2.11, "[11-2]": 3.65}, "highest_hop": 2, "migration_barrier_eV": {"r²SCAN": 0.54, "PBEsol": 0.51, "RPBE": 0.38}}, "lowest_route_along_[11-2]": {"hops_in_a_repeat": 3, "repeat_A": {"[1-10]": 2.11, "[11-2]": 3.65}, "highest_hop": 2, "migration_barrier_eV": {"r²SCAN": 0.54, "PBEsol": 0.51, "RPBE": 0.38}}}], "result": {"in the perfect crystal": {"migration_barrier_eV": {"r²SCAN": 0.23, "PBEsol": 0.12, "RPBE": 0.15}}, "along [1-10]": {"migration_barrier_eV": {"r²SCAN": 0.54, "PBEsol": 0.51, "RPBE": 0.38}}, "along [11-2]": {"migration_barrier_eV": {"r²SCAN": 0.54, "PBEsol": 0.51, "RPBE": 0.38}}, "segregation_energy_eV_negative_if_bound": {"r²SCAN": -1.29, "PBEsol": -1.27, "RPBE": -1.07}, "easiest_top_over_the_lowest_state_in_the_perfect_crystal_eV": {"r²SCAN": -0.75, "PBEsol": -0.75, "RPBE": -0.69}, "easiest_direction_less_the_perfect_crystal_eV": {"r²SCAN": 0.31, "PBEsol": 0.39, "RPBE": 0.23}, "agreement": "The methods agree on the sign. In r²SCAN, PBEsol and RPBE the migration barrier is higher along the boundary. They span 0.16 eV, or 41% of the largest.", "with_the_segregation_energy_counted": {"about": "That difference plus the segregation energy is the change in the activation energy of the flux that this defect carries, while it's dilute and in equilibrium with the perfect crystal. A strongly bound one soon fills its sites, and then gains less. Another defect may carry more.", "easiest_direction_less_the_perfect_crystal_eV": {"r²SCAN": -0.98, "PBEsol": -0.88, "RPBE": -0.84}, "agreement": "The methods agree on the sign. In r²SCAN, PBEsol and RPBE that flux has a lower activation energy along the boundary. They span 0.14 eV, or 14% of the largest."}, "log10_rates": {"about": "The common logarithm of (kT/h) exp(−E/kT), per second, with that migration barrier as E. The prefactor is assumed, and entropies and correlation are left out, so it may be off by a few powers of ten. It's for a defect that is already there.", "at_100_C": {"easiest direction": {"r²SCAN": 5.6, "PBEsol": 6.0, "RPBE": 7.8, "spread": 2.2}, "perfect crystal": {"r²SCAN": 9.8, "PBEsol": 11.3, "RPBE": 10.9, "spread": 1.5}}, "at_400_C": {"easiest direction": {"r²SCAN": 9.1, "PBEsol": 9.3, "RPBE": 10.3, "spread": 1.2}, "perfect crystal": {"r²SCAN": 11.4, "PBEsol": 12.2, "RPBE": 12.0, "spread": 0.8}}}}, "structures": {"of": "N as an interstitial, at the boundary, relaxed in r²SCAN", "cell_A": [[8.4246, 0.0, 0.0], [4.2123, 7.2959, 0.0], [0.0, 0.0, 24.8671]], "boundary_at_z_A": 12.43, "symbols": "Rh Al Rh Rh Al Rh Al Rh Rh Al Rh Al Rh Rh Al Rh Al Rh Rh Al Al Rh Al Rh Al Rh Al Rh Al Rh Al Rh Al Rh Al Rh Al Rh Al Rh Al Rh Al Al Rh Al Rh Al Rh Al Rh Al Rh Al Rh Al Rh Al Rh Al Rh Al Rh Al Rh Al Al Rh Al Rh Al Rh Al Rh Al Rh Al Rh Al Rh Al Rh Al Rh Al Rh Al Rh Al Al Rh Al Rh Al Rh Al Rh Al Rh Al Rh Al Rh Al Rh Al Rh Al Rh Al Rh Al N", "lowest_form_A": [[2.11, 1.22, 0.0], [0.0, 0.0, 1.22], [4.21, 2.43, 1.93], [4.21, 2.43, 22.93], [0.0, 0.0, 23.64], [4.21, 4.86, 0.0], [2.11, 3.65, 1.22], [6.32, 6.08, 1.93], [6.32, 6.08, 22.93], [2.11, 3.65, 23.64], [6.32, 1.22, 0.0], [4.21, 0.0, 1.22], [8.43, 2.43, 1.93], [8.43, 2.43, 22.93], [4.21, 0.0, 23.64], [8.43, 4.86, 0.0], [6.32, 3.65, 1.22], [10.53, 6.08, 1.93], [10.53, 6.08, 22.93], [6.32, 3.65, 23.64], [2.11, 1.22, 2.71], [0.0, -0.0, 3.67], [4.21, 2.43, 4.47], [2.11, 1.21, 5.35], [0.0, -0.0, 6.21], [4.21, 2.43, 7.06], [2.11, 1.21, 7.96], [0.02, 0.0, 8.76], [4.2, 2.42, 9.72], [2.12, 1.22, 10.6], [-0.14, -0.09, 11.19], [4.24, 2.45, 12.43], [-0.14, -0.08, 13.68], [2.12, 1.23, 14.27], [4.2, 2.42, 15.15], [0.02, 0.01, 16.11], [2.11, 1.21, 16.91], [4.21, 2.43, 17.8], [0.0, -0.0, 18.66], [2.11, 1.22, 19.51], [4.21, 2.43, 20.39], [0.0, -0.0, 21.19], [2.11, 1.22, 22.16], [4.21, 4.86, 2.71], [2.11, 3.65, 3.67], [6.32, 6.08, 4.47], [4.21, 4.86, 5.35], [2.11, 3.64, 6.21], [6.32, 6.08, 7.06], [4.22, 4.86, 7.94], [2.11, 3.63, 8.74], [6.34, 6.08, 9.7], [4.24, 4.86, 10.47], [2.14, 3.7, 11.2], [6.53, 5.99, 12.43], [2.14, 3.7, 13.66], [4.24, 4.86, 14.4], [6.34, 6.08, 15.17], [2.11, 3.63, 16.13], [4.22, 4.86, 16.93], [6.32, 6.08, 17.81], [2.11, 3.64, 18.66], [4.21, 4.86, 19.52], [6.32, 6.08, 20.4], [2.11, 3.65, 21.19], [4.21, 4.86, 22.16], [6.32, 1.22, 2.71], [4.21, -0.0, 3.67], [8.43, 2.43, 4.47], [6.32, 1.22, 5.35], [4.21, 0.0, 6.21], [8.43, 2.43, 7.06], [6.32, 1.22, 7.94], [4.2, 0.01, 8.74], [8.44, 2.44, 9.7], [6.33, 1.23, 10.47], [4.28, 0.0, 11.2], [8.46, 2.65, 12.43], [4.28, 0.0, 13.66], [6.33, 1.23, 14.4], [8.44, 2.44, 15.17], [4.2, 0.01, 16.13], [6.32, 1.22, 16.93], [8.43, 2.43, 17.8], [4.21, 0.0, 18.66], [6.32, 1.22, 19.52], [8.43, 2.43, 20.4], [4.21, -0.0, 21.19], [6.32, 1.22, 22.16], [8.42, 4.86, 2.71], [6.32, 3.65, 3.67], [10.53, 6.08, 4.47], [8.43, 4.86, 5.35], [6.32, 3.65, 6.21], [10.53, 6.08, 7.06], [8.43, 4.86, 7.93], [6.32, 3.64, 8.74], [10.53, 6.07, 9.67], [8.45, 4.88, 10.46], [6.34, 3.66, 11.2], [10.52, 6.07, 12.43], [6.34, 3.66, 13.66], [8.45, 4.88, 14.41], [10.52, 6.07, 15.2], [6.32, 3.65, 16.12], [8.43, 4.86, 16.93], [10.53, 6.08, 17.81], [6.32, 3.65, 18.66], [8.43, 4.86, 19.52], [10.53, 6.08, 20.4], [6.32, 3.65, 21.19], [8.42, 4.86, 22.16], [1.04, 0.6, 12.43]], "top_of_the_easiest_route_A": [[2.11, 1.22, 0.0], [0.0, 0.0, 1.22], [4.21, 2.43, 1.93], [4.21, 2.43, 22.93], [0.0, 0.0, 23.64], [4.21, 4.86, 0.0], [2.11, 3.65, 1.22], [6.32, 6.08, 1.93], [6.32, 6.08, 22.93], [2.11, 3.65, 23.64], [6.32, 1.22, 0.0], [4.21, 0.0, 1.22], [8.43, 2.43, 1.93], [8.43, 2.43, 22.93], [4.21, 0.0, 23.64], [8.43, 4.86, 0.0], [6.32, 3.65, 1.22], [10.53, 6.08, 1.93], [10.53, 6.08, 22.93], [6.32, 3.65, 23.64], [2.11, 1.23, 2.7], [0.0, 0.02, 3.67], [4.21, 2.46, 4.46], [2.11, 1.26, 5.34], [0.0, 0.06, 6.19], [4.21, 2.48, 7.04], [2.09, 1.29, 7.95], [0.0, 0.12, 8.68], [4.21, 2.42, 9.54], [2.1, 1.23, 10.53], [0.0, 0.13, 11.21], [4.22, 2.15, 12.78], [0.0, -0.13, 13.67], [2.09, 1.1, 14.44], [4.21, 2.33, 15.26], [0.0, -0.09, 16.15], [2.1, 1.14, 16.95], [4.21, 2.36, 17.83], [0.0, -0.06, 18.67], [2.1, 1.17, 19.53], [4.21, 2.4, 20.41], [0.0, -0.02, 21.2], [2.11, 1.2, 22.17], [4.21, 4.87, 2.7], [2.11, 3.67, 3.67], [6.32, 6.11, 4.47], [4.21, 4.91, 5.33], [2.1, 3.7, 6.2], [6.33, 6.14, 7.04], [4.21, 4.95, 7.87], [2.09, 3.73, 8.72], [6.37, 6.16, 9.69], [4.21, 5.19, 10.32], [2.28, 3.7, 11.2], [6.32, 6.0, 12.47], [2.08, 3.53, 13.68], [4.21, 4.74, 14.42], [6.3, 5.98, 15.17], [2.1, 3.57, 16.15], [4.21, 4.79, 16.94], [6.32, 6.01, 17.82], [2.1, 3.59, 18.67], [4.21, 4.82, 19.53], [6.32, 6.05, 20.4], [2.1, 3.62, 21.2], [4.21, 4.85, 22.17], [6.32, 1.23, 2.7], [4.21, 0.02, 3.66], [8.42, 2.46, 4.47], [6.31, 1.26, 5.34], [4.21, 0.04, 6.2], [8.42, 2.49, 7.03], [6.33, 1.29, 7.95], [4.21, 0.05, 8.75], [8.43, 2.49, 9.72], [6.32, 1.23, 10.53], [4.21, -0.02, 11.24], [8.43, 2.4, 12.47], [4.21, -0.18, 13.7], [6.34, 1.1, 14.44], [8.43, 2.32, 15.18], [4.21, -0.1, 16.16], [6.32, 1.14, 16.95], [8.43, 2.37, 17.82], [4.21, -0.06, 18.68], [6.32, 1.17, 19.53], [8.42, 2.4, 20.4], [4.21, -0.02, 21.2], [6.32, 1.2, 22.17], [8.42, 4.87, 2.7], [6.32, 3.67, 3.66], [10.53, 6.11, 4.47], [8.42, 4.9, 5.33], [6.32, 3.7, 6.2], [10.52, 6.14, 7.04], [8.43, 4.91, 7.94], [6.33, 3.73, 8.72], [10.48, 6.16, 9.69], [8.42, 4.86, 10.53], [6.14, 3.7, 11.2], [10.53, 6.0, 12.47], [6.35, 3.53, 13.68], [8.43, 4.76, 14.42], [10.54, 5.98, 15.17], [6.32, 3.57, 16.15], [8.43, 4.79, 16.95], [10.53, 6.01, 17.82], [6.32, 3.59, 18.67], [8.43, 4.82, 19.53], [10.53, 6.05, 20.4], [6.32, 3.62, 21.2], [8.43, 4.85, 22.17], [4.21, 3.35, 11.13]]}, "run_times": ["search for forms and paths on the learned potential PET-MAD (113 atoms): 396 s on 16 vCPUs (Intel Xeon).", "r²SCAN relaxations of forms, paths and saddles in the DFT code, 14 runs (113 to 129 atoms): 108 to 2,912 s each on 8 vCPUs (AMD EPYC, Intel Xeon).", "search for forms and paths on the learned potential PET-MAD, 12 runs (113 to 129 atoms): 3 to 684 s each on 8 vCPUs (AMD EPYC, Intel Xeon).", "r²SCAN single point, with a search for lower electronic states, in the DFT code, 7 runs (113 to 129 atoms): 31 to 48 s each on one H100.", "PBEsol stresses of the perfect crystal, for its lattice, in the DFT code (2 atoms): 10 s on 16 vCPUs (AMD EPYC).", "PBEsol single point, with a search for lower electronic states, in the DFT code, 7 runs (112 to 129 atoms): 17 to 35 s each on one H100.", "RPBE stresses of the perfect crystal, for its lattice, in the DFT code (2 atoms): 8 s on 16 vCPUs (AMD EPYC).", "RPBE single point, with a search for lower electronic states, in the DFT code, 7 runs (112 to 129 atoms): 18 to 27 s each on one H100.", "r²SCAN single point, with a search for lower electronic states, in the DFT code, 2 runs (112 to 128 atoms): 457 to 904 s each on 16 vCPUs (Intel Xeon)."]}